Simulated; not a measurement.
{"material": "Fm-3m NdSe(100) on Cmcm SnSe(010)", "family": "metals on semiconductors and insulators", "design": {"substrate": "SnSe Cmcm", "film": "NdSe", "fit": 1}, "method": "One abrupt interface between two stoichiometric slabs in vacuum, at 0 K, with the film strained to the substrate. Indices are on the axes of each space group's standard setting. Each crystal was relaxed beforehand in r²SCAN+rVV10 in VASP. The learned potential PET-MAD ranked its faces and endings, and with D3 chose the arrangement, and but for magnetic metals and some other magnets set the film's thinning and inner displacements and each slab's far face, which DFT holds as they are. r²SCAN+rVV10 in our DFT code (PAW, 480 eV, dipole correction) relaxed up to 6 Å on each side of the interface, and the same atoms of each slab alone, for up to three pairs of endings. The values are those of the pair with the highest work of separation less the cost of its two cuts, which is the potential's less what the bare slabs gain in DFT. Band edges are those of the unstrained bulk crystals in HSE06, plus any spin–orbit shift from r²SCAN in VASP, lined up by the atoms' potentials in each slab's middle, and followed to the interface along any field there.", "check_against_measurements": {"summary": "The barriers were compared with published measurements on 249 pairs, whatever face was measured and with a pair's two barriers related by its measured gap, and were 0.45 eV off for electrons and 0.53 for holes (root mean square), with the largest misses on wide gaps. Their differences between two substrates under one metal beat predicting none, though for electrons only narrowly without the gaps of over 5 eV, but those between two metals on one substrate didn't: they were 0.44 eV off against 0.38, though 70% of those measured at 0.2 eV or more had the right sign. The works were compared with those of 62 pairs, mostly from liquid drops on ceramics or glass and then raised by 28% (the median by which the solid metals' calculated surface energies exceed their liquids' measured surface tensions), and were 0.76 J/m² too high on average, most of all on nitrides, SiC and diamond, and their differences were worse than predicting none (1.04 against 0.54 J/m²). The dipole is unchecked. Where two metals' barriers were calculated to differ by 0.65 eV or more, the measured difference was typically a third of that, so a ranking of metals is the calculation's, and may not hold in real contacts. The 25 electron barriers that were calculated at 0.6 eV or less, with 1.5 eV or more for holes, were 0.5 eV too low on average. About a fifth of the library was added after this comparison: most of its magnets, ordered alloys and semimetals, every crystal of over 24 atoms, and those with Pr, Nd or a noble gas. Eleven electron barriers with those metals, seven of them Cr's, were then 0.77 eV off, or 0.43 without Cr on BN, which was 2.2 eV too low. Three more were stopped unfinished.", "properties": {"electron barrier": {"bar": "missed, with an error in a change of substrate of 0.63 eV, against a bar of 0.40 and 1.31 for predicting no change", "least_change_taken_as_resolved": "0.65 eV"}, "hole barrier": {"bar": "missed, with an error in a change of substrate of 0.80 eV, against a bar of 0.40 and 1.71 for predicting no change", "least_change_taken_as_resolved": "0.8 eV"}}, "failed": {"a barrier's change between two metals on one substrate": "an error of 0.44 eV, against a bar of 0.40 and 0.38 for predicting no change", "work of separation": "an error in a change of 1.04 J/m², against a bar of 0.45 and 0.54 for predicting no change"}}, "warnings": ["The 4f electrons of Nd are held in the core, as for a trivalent atom, by pslibrary's PAW files with an added f projector that was set by agreement with VASP.", "Nothing tests whether the two crystals would react, or whether this interface could be grown. Other faces, endings or oxygen contents can give very different values."], "caution": "Some of these results are doubtful; see the notes after them.", "substrate": {"formula": "SnSe", "space_group": "Cmcm", "lattice_lengths_A": [4.255, 11.738, 4.228], "face": "(010)", "cells_in_the_ending": 1, "outer_planes_before_relaxing": "SnSe, SnSe at 2.8 Å", "hse06_gap_eV": 0.49, "r2scan_rvv10_gap_without_spin_orbit_coupling_eV": 0.32, "spin_orbit_coupling_included": true, "bare_ionisation_energy_eV": 4.43, "bare_electron_affinity_eV": 3.94}, "film": {"formula": "NdSe", "space_group": "Fm-3m", "lattice_lengths_A": [5.956, 5.956, 5.956], "face": "(100)", "cells_in_the_ending": 1, "outer_planes_before_relaxing": "NdSe, NdSe at 3.0 Å", "note": "The lattice lengths are the unstrained crystal's, and the bare levels the strained film's.", "bare_work_function_eV": 2.62}, "fit": "1 cell of NdSe(100) on 1 of SnSe(010), with [01-1] along [001], in 18.0 Å² and 24 atoms; the film is strained by +1.0% and +0.4% in the plane and +0.1% along its normal", "values": {"electron_barrier_eV": -0.35, "hole_barrier_eV": 0.84, "work_of_separation_J_per_m2": 0.82, "shortest_distance_across_A": 3.14, "interface_dipole_eV": -0.98}, "standard_errors": {"electron_barrier_eV": 0.35, "hole_barrier_eV": 0.35, "interface_dipole_eV": 0.35}, "definitions": {"electron_barrier_eV": "The substrate's conduction edge less the Fermi level.", "hole_barrier_eV": "The Fermi level less the substrate's valence edge.", "work_of_separation_J_per_m2": "The energy to part the interface into two relaxed slabs, with the film still strained.", "shortest_distance_across_A": "The shortest distance between an atom of the substrate and one of the film.", "interface_dipole_eV": "How far joining raises the film's levels against the substrate's, from where a common vacuum level puts them.", "standard_errors": "Rough allowances for tied endings, a field in a slab, charge in r²SCAN's bands or a semimetal's gap on the k-mesh. They aren't statistical, and leave out the method's own error."}, "search": ["the learned potential PET-MAD, with D3's dispersion, relaxed 32 placings, and has a work of separation of 1.18 J/m² for this one", "SnSe ends, before relaxing and in one cell of its face, in SnSe, SnSe at 2.8 Å", "NdSe ends, before relaxing and in one cell of its face, in NdSe, NdSe at 3.0 Å", "the potential has no spin, and was given La in place of Nd"], "other_endings": [], "bonding": "shortest distance across 3.14 Å (Nd–Se, the film's atom first); contacts within 1.17 times their covalent radii and 0.7 Å of both atoms' shortest: Nd–Se 11.1 per nm² at 3.14–3.24 Å, Nd–Sn 11.1 per nm² at 3.22–3.23 Å", "structure": {"cell_A": [[4.228, 0.0, 0.0], [0.0, 4.255, 0.0], [0.0, 0.0, 46.08]], "symbols": "Sn Se Se Sn Sn Se Se Sn Sn Se Se Sn Sn Se Se Sn Nd Se Nd Se Nd Se Nd Se", "substrate_atoms": 16, "positions_from_the_learned_potential_A": [[0.92, 4.09, 6.62], [3.19, 2.06, 6.87], [1.07, 4.18, 9.32], [3.02, 1.94, 9.57], [1.06, 2.13, 12.56], [3.17, 0.0, 12.8], [1.06, 2.13, 15.26], [3.17, 0.0, 15.51], [1.06, 0.0, 18.43], [3.17, 2.13, 18.67], [1.06, 0.0, 21.13], [3.17, 2.13, 21.38], [1.45, 2.17, 24.11], [3.3, 0.03, 24.58], [1.18, 2.15, 27.17], [3.34, 0.03, 27.17], [1.14, 0.03, 39.15], [3.26, 2.16, 39.46], [3.26, 2.15, 36.28], [1.15, 0.03, 36.24], [1.15, 0.03, 33.27], [3.26, 2.15, 33.1], [3.25, 2.16, 29.73], [1.14, 0.03, 30.3]], "relaxed_positions_A": [[0.92, 4.09, 6.62], [3.19, 2.06, 6.87], [1.07, 4.18, 9.32], [3.02, 1.94, 9.57], [1.06, 2.13, 12.56], [3.17, 0.0, 12.8], [1.06, 2.13, 15.26], [3.17, 0.0, 15.51], [1.06, 0.0, 18.43], [3.17, 2.13, 18.67], [1.06, 0.0, 21.13], [3.17, 2.13, 21.38], [1.48, 2.15, 24.22], [3.32, 0.02, 24.6], [1.26, 2.15, 27.26], [3.4, 0.02, 27.22], [1.17, 0.03, 38.97], [3.28, 2.16, 39.28], [3.28, 2.15, 36.1], [1.17, 0.02, 36.06], [1.17, 0.02, 33.21], [3.29, 2.15, 32.95], [3.29, 2.15, 29.65], [1.18, 0.02, 30.29]], "largest_force_eV_per_A": 0.068}, "notes_on_the_results": {"known_limit": "Against measurements of liquid metals on crystals with a gap, this method's works of separation did worse than predicting no change. They are those of ideal, clean faces, and can be many times the measured ones, above all on diamond, SiC and nitrides. Our DFT code often warns that a k-mesh, which is shifted off Γ, lacks the crystal's symmetry. For 107 bulk crystals with that warning, the HSE06 gaps were within 0.1 eV of VASP's. Its effect on the slabs is untested. ", "warnings": ["The Fermi level has reached r²SCAN's own conduction band, whose carriers hold it back, so the barriers are less sure. The edges are read just behind the relaxed atoms.", "A negative barrier's size isn't reliable, since the edges were corrected after the charge had settled, and the k-mesh misses the band's extremum. It means that there is little or no barrier, and that the other is about the gap."]}, "run_times": ["structure search with the learned potential PET-MAD and D3 (24 atoms): 80 s on 16 vCPUs (AMD EPYC).", "r²SCAN+rVV10 potentials and edges of a bulk crystal in our DFT code (4 atoms): 6 s on 16 vCPUs (AMD EPYC).", "HSE06 band edges of a bulk crystal in our DFT code (4 atoms): 9 s on 16 vCPUs (AMD EPYC).", "r²SCAN+rVV10 relaxation of a slab in our DFT code, 3 runs (8 to 24 atoms): 15 to 139 s each on 16 vCPUs (AMD EPYC, Intel Xeon).", "r²SCAN+rVV10 single point of a slab in our DFT code, 3 runs (8 to 24 atoms): 15 to 44 s each on 16 vCPUs (AMD EPYC, Intel Xeon)."]}